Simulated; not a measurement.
{"formula": "Cu3V4Se8", "space_group": "Cm", "property": "plasma frequency and Fermi velocity", "method": {"name": "r²SCAN", "program": "The DFT code and BoltzTraP2 26.3.1", "known_error": "In our tests on 28 metals, its plasma frequencies missed the measured ones by 13% in the median and were mostly too high, most of all in the magnets Fe and FeSn, at 1.7 and 2.6 times the measured."}, "notes": ["BoltzTraP2 interpolated the bands from 518 irreducible k-points. The sums over the Fermi surface are at 300 K, without spin–orbit coupling. The plasma frequency is Drude's, unscreened. All electrons are taken to have one mean free path λ, which isn't calculated. Correlations that make electrons heavier are left out.", "These are the figures of the magnetic order that is given, and can change much with that order.", "The remaining notes are on the crystal's structure and ground state.", "Without a U, r²SCAN can turn an insulating sulfide or selenide with moments into a metal, as r²SCAN did GaV₄S₈ in our tests, though most such metals had no gap in HSE06 either.", "r²SCAN can give a metal moments that are too large, or that the real one lacks, and can choose the wrong order."], "caution": "Some of these results are doubtful; see the notes after them.", "structure": {"cell": {"a": 12.599, "b": 7.428, "c": 7.586, "beta": 123.94}, "sites": [["Cu", "2a", 0, 0, 0], ["Cu", "4b", 0.2464, 0.2352, 0.9895], ["V", "2a", 0.3761, 0, 0.58], ["V", "2a", 0.8311, 0, 0.565], ["V", "4b", 0.1085, 0.2745, 0.5653], ["Se", "2a", 0.0919, 0, 0.788], ["Se", "2a", 0.1275, 0, 0.3736], ["Se", "2a", 0.5983, 0, 0.3151], ["Se", "2a", 0.6113, 0, 0.8316], ["Se", "4b", 0.3549, 0.2468, 0.8085], ["Se", "4b", 0.3661, 0.2551, 0.3577]], "relaxed_in": "r²SCAN", "starting_structure": "a guess, made by putting other elements into another crystal's structure, and relaxing or resizing it with learned potentials"}, "values": {"plasma_frequency_eV": 0.69, "rms_fermi_velocity_1e5_m_per_s": 1.5, "resistivity_times_mean_free_path_1e-16_ohm_m2": 179, "lowest_plasma_frequency_eV": 0.55, "highest_plasma_frequency_eV": 0.83, "resistivity_times_mean_free_path_along_best_axis_1e-16_ohm_m2": 130, "resistivity_times_mean_free_path_along_worst_axis_1e-16_ohm_m2": 280, "spin_polarisation_of_current_percent": -4}, "ground_state": {"method": "r²SCAN", "program": "dft", "energy_above_hull_meV_per_atom": 72, "magnetic_order": "ferromagnetic"}, "notes_on_the_results": {"notes": ["The plasma frequency is 0.83 eV at 4° from a, 0.65 along b and 0.55 at 4° from the normal to the ab plane, with a root mean square of 0.69.", "The resistivity times λ is 130 × 10⁻¹⁶ Ω m² at 3° from a, 184 along b and 280 at 3° from the normal to the ab plane, with a harmonic mean of 179.", "The mean plasma frequency is 0.48 eV for the majority spin and 0.49 eV for the minority spin, which add in squares. In these sums the two spins have 0.13 and 0.03 states per eV and atom, with root-mean-square velocities of 1.16 and 2.40 × 10⁵ m/s. With one relaxation time, the current's spin polarisation is 4%, in favour of the minority spin.", "In this method it has few carriers, whose number rests on a slight overlap of the bands, so these figures are only rough."]}, "run_times": {"this_property": ["r²SCAN single point with band energies, 6 runs (15 atoms, 384 k-points, spin-polarised): from 2.1 min (bands at 86 k-points) to 7.2 min (bands at 320 k-points) on 16 vCPUs (Intel Xeon), summing to 25 min.", "BoltzTraP2, band interpolation and Boltzmann transport, 3 runs (15 atoms, 11 bands): from 5 s (86 irreducible k-points) to 7 s (518 irreducible k-points) on 4 vCPUs (Intel Xeon), summing to 18 s.", "Together these used 6.7 vCPU-hours."]}}